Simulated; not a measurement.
{"reaction": "TiBr4 + CH3CH(CH3)OH → Ti(CH3CH(CH3)O)Br3 + HBr", "what": "Protolysis in the gas: the CH3CH(CH3)O of CH3CH(CH3)OH takes the place of Br on Ti, and that leaves with its H.", "abbreviations": {"CH3CH(CH3)O": "isopropoxide"}, "about": "One reaction of two uncharged molecules in the gas. The first is a precursor for atomic layer or chemical vapour deposition, a fragment of one or the product of its earlier exchanges, and the other a co-reactant, etchant, by-product or radical that it may meet. Such reactions run where doses overlap, and are only analogues of those on a surface. The reaction was listed by rule, so the same pair may react faster in another way, and its molecules may never have been made. Each is taken as a monomer, though some, such as BH3 and many of Al's, dimerise. Formulas show which atoms are joined, and no multiple bonds.", "method": {"program": "PySCF 2.15.1, in Gaussian basis sets with density fitting. Elements beyond Kr have scalar-relativistic core potentials, and lighter ones no relativity.", "search": "The learned potential OrbMol-v2 searched each molecule's shapes, conformers and spins. It sought the path from random guesses with the bonds half made, and by drawing the free molecules together, and followed each saddle down on both sides. Isomers of one complex are taken to interconvert freely.", "structures": "The lowest few forms of each molecule and the lowest path's saddles were relaxed in ωB97X-D3(BJ), in def2-TZVP with def2-SVP on C and H. So were that path's intermediates, and the reactants' complex and the deepest one where the potential binds them by over 34 kJ/mol, in one whole spin. That functional also gave the harmonic vibrations (by finite differences), the dipoles, the Mayer bond orders and the Hirshfeld charges, whose free atoms are spherical, spin-restricted Hartree–Fock ones.", "energies": "Single points on those structures in def2-TZVPD, with no counterpoise correction. ωB97M-V is the main method, and each molecule has the spin that is lowest in it. Open shells are unrestricted, and so is a singlet saddle, pair's complex or molecule with a partly filled d shell, where ωB97X-D3(BJ) finds that lower. Those states were tested for stability only in that functional, from which the others start. The d⁰ molecules of Cr, Ru and Os were tested too, unless a doubt says otherwise, but are taken as open shells only where all four functionals prefer that by 8 kJ/mol or more, since exact exchange favours it. Other singlet molecules are restricted and untested. r²SCAN has no exact exchange, and usually puts barriers too low. Spin–orbit coupling is left out, but for the levels of free O, OH and halogen atoms, which are from separate first-order PBE0 runs in our DFT code.", "thermal_terms": "Ideal gases at 1 bar, of rigid rotors with unscaled harmonic vibrations, each in one conformer. The entropy of modes under about 100 cm⁻¹ is damped by Grimme's formula. All the methods share these terms.", "rates": "Transition-state theory from the free reactants over each saddle, with Eckart's tunnelling. That is in series with their meeting, as hard spheres 5 Å across, and with the products' parting, by detailed balance with such a meeting (or for a single product, with its falling apart at kT/h). They're forward rates, in the limit of high pressure, with any complex in a steady state. An error of 10 kJ/mol changes one eightfold at 300 °C. The shared entropies' error can be tenfold too, and isn't in the spread."}, "known_errors": ["Against measurements on small molecules, ωB97M-V missed three of our five marks. Its reaction enthalpies are off by 7 kJ/mol on average (8%) in 27 cases with no transition metal, which passed, and by 20 (24%) in 14 with one, which missed. Its 16 rates of abstraction are off threefold on average, which passed. Its 12 other rates are off twentyfold, and their changes between like cases by 106%, which missed. The worst are its only two of transition metals: Ti(NMe2)4 with NH3 is ten million times too slow, for no known reason, and Fe(CO)4 with H2, which changes spin, 20,000 times too fast. Its 20 activation energies are off by 7 kJ/mol (42%), which missed. In that order CCSD(T), which lacks that Ti case, is off by 6%, 16%, elevenfold, eightfold and 21%. Four more cases have no calculated rate. Nearly all the rates are of silanes and germanes, and none is of Mo, W, Ru, Rh or Ir, nor of an exchange between centres, a silylation, an addition to an oxo or a transfer of O.", "In 47 random cases with a rate, most of them small, a separate search from other random starts gave one over ten times higher in 1 (2%), by 300,000 times, and over ten times lower in 2.", "DFT refines only the potential's lowest saddle for a stage, unless that fails. "], "molecules": {"TiBr4": {"spin": "singlet", "reacting_bonds": ["Ti–Br 2.30 Å, order 1.24"], "dipole_D": 0.0, "symmetry_number": 12}, "CH3CH(CH3)OH": {"spin": "singlet", "reacting_bonds": ["H–O 0.96 Å, order 0.98"], "dipole_D": 1.7, "symmetry_number": 1}, "Ti(CH3CH(CH3)O)Br3": {"spin": "singlet", "reacting_bonds": ["Ti–O 1.71 Å, order 1.23"], "dipole_D": 4.29, "symmetry_number": 1}, "HBr": {"spin": "singlet", "reacting_bonds": ["H–Br 1.42 Å, order 0.99"], "dipole_D": 0.95, "symmetry_number": 1}}, "reaction_enthalpy_at_298_K_kJ_mol": {"ωB97M-V": -33.0, "PW6B95-D3(BJ)": -23.2, "PBE0-D3(BJ)": -23.7, "r²SCAN-D4": -25.1, "range": "9.8 kJ/mol, 37% of their mean size", "signs": "agree"}, "of_which_zero_point_kJ_mol": -11.5, "reaction_entropy_at_298_K_J_mol_K": -11.7, "ωB97M-V_reaction_free_energy_at_1_bar_kJ_mol": {"100 °C": -28.0, "200 °C": -26.1, "300 °C": -24.2, "400 °C": -22.3}, "paths": [{"whole_spin": "singlet", "tries": 176, "path": "The lowest found. A lower one may exist.", "stages": [{"imaginary_mode_cm-1": "840i", "enthalpy_over_the_free_reactants_at_298_K_kJ_mol": {"ωB97M-V": 10.8, "PW6B95-D3(BJ)": 13.3, "PBE0-D3(BJ)": 5.1, "r²SCAN-D4": 1.3, "range": "12.0 kJ/mol, of values near zero", "signs": "too near zero to tell"}, "of_which_zero_point_kJ_mol": -12.5, "entropy_at_298_K_J_mol_K": -165.4, "parting": ["Ti–Br 2.90 Å, order 0.44", "H–O 1.32 Å, order 0.27"], "forming": ["Ti–O 1.85 Å, order 0.81", "H–Br 1.60 Å, order 0.64"], "charge_on_the_first_reactants_atoms_e": -0.12, "structure_Å": "Ti 0.00 0.00 0.00; Br 0.19 0.53 2.26; Br 0.20 0.06 -2.89; Br -2.30 -0.05 -0.23; Br 1.04 -2.07 -0.08; C -0.28 3.60 -0.20; H -0.16 4.63 0.15; H -0.69 3.61 -1.22; H -1.00 3.09 0.46; C 1.06 2.89 -0.17; H 1.43 2.81 0.87; C 2.12 3.52 -1.06; H 3.05 2.94 -1.03; H 2.33 4.54 -0.71; H 1.77 3.58 -2.10; O 0.88 1.51 -0.60; H 0.72 1.16 -1.86"}], "lowest_complexes_found": [{"what": "the reactants' complex", "enthalpy_over_the_free_reactants_at_298_K_kJ_mol": {"ωB97M-V": -54.1, "PW6B95-D3(BJ)": -52.7, "PBE0-D3(BJ)": -51.1, "r²SCAN-D4": -48.8, "range": "5.3 kJ/mol, 10% of their mean size", "signs": "agree"}, "entropy_at_298_K_J_mol_K": -163.2, "parting": ["Ti–Br 2.38 Å, order 1.05", "H–O 0.97 Å, order 0.93"], "forming": ["Ti–O 2.17 Å, order 0.33", "H–Br 2.61 Å, order 0.03"], "charge_on_the_first_reactants_atoms_e": -0.22}]}], "rates": {"°C": [100, 200, 300, 400], "log10_rate_constant_cm3_per_molecule_and_s": {"ωB97M-V": [-16.5, -16.2, -15.9, -15.7], "PW6B95-D3(BJ)": [-16.8, -16.4, -16.1, -15.9], "PBE0-D3(BJ)": [-15.7, -15.5, -15.4, -15.3], "r²SCAN-D4": [-15.3, -15.2, -15.1, -15.0], "range": [1.5, 1.2, 1.0, 0.9]}, "ωB97M-V_log10_chance_per_collision": [-7.0, -6.7, -6.5, -6.3], "ωB97M-V_limited_at_300_°C_by": "a saddle", "ωB97M-V_tunnelling_factor_at_the_highest_saddle": [1.5, 1.3, 1.2, 1.2]}, "run_times": ["search over shapes, conformers and spins, with the learned potential OrbMol-v2, 4 runs (2 to 15 atoms): 14 to 31 s each on 4 vCPUs (AMD EPYC, Intel Xeon).", "ωB97X-D3(BJ) relaxations and vibrations, and single points in four functionals, in PySCF, 2 runs (5 to 15 atoms): 581 to 2,733 s each on 8 vCPUs (AMD EPYC, Intel Xeon).", "ωB97X-D3(BJ) relaxations and vibrations, and single points in four functionals, in PySCF, 2 runs (2 to 12 atoms): 10 to 201 s each on 4 vCPUs (AMD EPYC).", "search for a reaction's path, with the learned potential OrbMol-v2, 2 runs (17 atoms): 295 to 379 s each on 16 vCPUs (AMD EPYC, Intel Xeon).", "ωB97X-D3(BJ) saddle search and vibrations, and single points in four functionals, in PySCF (17 atoms): 1,986 s on 16 vCPUs (AMD EPYC).", "ωB97X-D3(BJ) relaxation of a complex, its vibrations, and single points in four functionals, in PySCF (17 atoms): 2,889 s on 16 vCPUs (AMD EPYC)."]}